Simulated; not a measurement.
{"formula": "Gd3YAl4O12", "space_group": "Pm", "property": "orbital make-up of the electronic states", "method": {"name": "r²SCAN, with Löwdin's projections of the states", "program": "our DFT code", "known_error": "In our tests on 61 crystals, our DFT code and VASP agreed within 0.05 eV on a centre and 1 point on a share nine times in ten, but another choice of orbitals often changes a share by 10 to 60% of itself, and typically moves a centre by 0.1 eV, or by 0.3 for an early metal's d and 0.7 for a metal's p."}, "notes": ["Our DFT code projects the states on free atoms' orbitals, made orthogonal by Löwdin's method, and our own script averages over energy, so counts and shares are approximate.", "A shell's centre is the mean energy of the middle 80% of its filled states, over all its element's atoms, and its marks are the means around their 10% and 90% points. Its count includes its share of the bonds, so a formally empty shell has one too.", "What a shell has below the lowest energy that is counted, as in the 2s bands of N, O and F, is left out, so its count can be short.", "r²SCAN puts Gd's filled 4f states about 3 eV too high, and its empty ones too low.", "Energies are from the valence-band top, and states are counted down to −12 eV. A shell may have gaps between its marks, so its centre is a mean and needn't be a level. Weight in a distant band can pull a mark far out, and the centre too.", "The shares of the highest filled and the lowest empty state are means over any states that are degenerate with them. Those within 0.3 eV can differ, since a flatter band nearby can outweigh that state.", "The rest of the states lies in shells that aren't named, such as most elements' outer s, or in no orbital, as between the atoms. Most metals' empty p shells aren't projected on, so their neighbours' counts and shares take in part of that weight.", "The d shells of Gd and Y are wide enough to take in part of the neighbours' states, so their weight in the filled states can be too high.", "These states are calculated without spin–orbit coupling, which would split Gd 4f.", "The remaining notes are on the crystal's structure and ground state.", "The gap in r²SCAN is typically 20 to 30% too narrow, by our tests.", "r²SCAN can choose the wrong magnetic order, or give one to a crystal that really has none."], "caution": "The crystal's structure or ground state is in some doubt; see the notes after the results.", "structure": {"cell": {"a": 5.231, "b": 7.429, "c": 5.313, "beta": 90.11}, "sites": [["Gd", "1a", 0, 0, 0], ["Gd", "1a", 0.4805, 0, 0.4984], ["Gd", "1b", 0.5, 0.5, 0.5834], ["Y", "1b", 0.9805, 0.5, 0.0882], ["Al", "2c", 0.4904, 0.251, 0.041], ["Al", "2c", 0.991, 0.2508, 0.5419], ["O", "1a", 0.5653, 0, 0.0556], ["O", "1a", 0.9153, 0, 0.558], ["O", "1b", 0.0658, 0.5, 0.5207], ["O", "1b", 0.4092, 0.5, 0.0256], ["O", "2c", 0.2039, 0.2107, 0.254], ["O", "2c", 0.2785, 0.2105, 0.7532], ["O", "2c", 0.7052, 0.2907, 0.3271], ["O", "2c", 0.7798, 0.2932, 0.8306]], "relaxed_in": "r²SCAN", "starting_structure": "a guess, made by putting other elements into another crystal's structure, and relaxing or resizing it with learned potentials"}, "values": {"filled_shells": {"Gd 5d": {"electrons_per_atom": 1.2, "centre_eV": -2.58, "lower_mark_eV": -4.8, "upper_mark_eV": -0.7}, "Gd 4f": {"electrons_per_atom": 7.1, "centre_eV": -2.17, "lower_mark_eV": -2.6, "upper_mark_eV": -1.6}, "Y 4d": {"electrons_per_atom": 1.2, "centre_eV": -2.54, "lower_mark_eV": -4.8, "upper_mark_eV": -0.7}, "Al 3p": {"electrons_per_atom": 0.7, "centre_eV": -3.73, "lower_mark_eV": -5.2, "upper_mark_eV": -1.8}, "O 2p": {"electrons_per_atom": 5.0, "centre_eV": -2.09, "lower_mark_eV": -4.7, "upper_mark_eV": -0.4}}, "shares_within_0.3_eV_of_the_valence_band_top_percent": {"O 2p": 92, "Gd 4f": 3, "Gd 5d": 2, "Y 4d": 1, "the rest": 2}, "shares_within_0.3_eV_of_the_conduction_band_bottom_percent": {"Gd 4f": 97, "Gd 5d": 1, "O 2p": 1, "the rest": 1}, "shares_of_the_highest_filled_state_percent": {"O 2p": 92, "Gd 5d": 4, "Gd 4f": 2, "the rest": 2}, "shares_of_the_lowest_empty_state_percent": {"Gd 4f": 95, "Gd 5d": 2, "Y 4d": 1, "O 2p": 1, "the rest": 1}, "other_spins_edge_below_the_valence_band_top_eV": 0.01, "other_spins_edge_above_the_conduction_band_bottom_eV": 0.03, "top_and_bottom_have_opposite_spins": true}, "ground_state": {"method": "r²SCAN", "program": "our DFT code", "energy_above_hull_meV_per_atom": 2, "magnetic_order": "ferrimagnetic", "kind_of_order_is_decided_in_this_method": false}, "notes_on_the_results": {"notes": ["The remaining notes are on the crystal's structure and ground state.", "The magnetic order is undecided, since the lowest states are too close to rank with confidence."]}, "run_times": {"this_property": ["Our DFT code, r²SCAN single point with density of states (20 atoms, 100 k-points, 968-point k-mesh for the density of states, spin-polarised): 4.2 min on 16 vCPUs (Intel Xeon)."]}}